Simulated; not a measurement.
{"film": "amorphous In–Ga–Zn oxide (In:Ga:Zn = 2:2:1)", "defect": "one F in place of an O", "series": "F atoms in place of O in amorphous In–Ga–Zn oxide (In:Ga:Zn = 2:2:1), from site to site", "method": "Plane-wave PAW DFT in our DFT code, at the one k-point (¼, ¼, ¼) and at the film's own fixed lattice. r²SCAN found the structures, with the middle of a smooth cutoff at 330 eV in the searches and then at 540 eV. HSE06, DD-PBE0 and HISS are single points at those structures, at 510 eV. DD-PBE0 has 1/ε∞ = 0.278 of exact exchange, by the film's calculated ε∞, and HISS is a double range-separated hybrid. An even number of electrons was relaxed without spin, and then tested for a lower magnetic state in r²SCAN, but not in the hybrids. \"HSE06, relaxed\" is no single point, but has each structure converged again in HSE06. At each charge DFT relaxed starting structures about the site. Where a first round of those gave a form of the wanted sort, with an even number of electrons, a learned potential proposed more. The lowest form of that sort was taken, which needn't be the lowest in the cell. Where hops were searched, it then settled, step by step, into any lower minimum that it reaches with its charge kept, either over less than 0.2 eV or, if that minimum is no hop away, by a way no higher than its lowest hop. The film wasn't annealed about it. At +1 it's the ion F⁻ at the chosen O's site, or within 2.5 Å of it. At −1, r²SCAN searched for a form that traps two further electrons on metals, of which one lies within 4.2 Å of that site or of the ion. Where there is none, or the level (+1/−1) lies over the conduction edge, it's a shallow donor as far as this search shows, and any such trap is at most metastable. Its starts had the ion at or beside its site, so that form and level are for an ion that has had no time to diffuse away. Parting into a neutral vacancy and a distant ion is often lower, and is estimated apart, where both were calculated. That adds the vacancy's formation energy to that of the added ion that is its cell's lowest in r²SCAN, with no interaction or barrier. Charge 0 wasn't searched, since all three traps of one electron that we tested gave it to the band in a larger cell. A hop moves the defect by over 1.5 Å, or changes which anions are bonded to each other. It keeps its charge all the way, and in r²SCAN has a barrier back of at least 0.15 eV. Ways on which the charge leaves for a band weren't aimed at, and don't count. A move of under 2.5 Å counts only if the ion both loses a metal and gains one. Changing places with an O was hardly searched. A hop may only cross the void that it's in, and leaving that can take several times as much, so the lowest doesn't show how mobile it is. Its hops were aimed at places between the film's atoms. Most leave its own site vacant, though an O may move in. Those by way of a second vacancy, which may be far lower, weren't searched. A hop's barrier is r²SCAN's highest saddle over the start, with no zero-point energy or correction for images. Where it has several, those within 0.1 eV of that one were tested too, and some lower ones, as where its prefactor is large. Its rate adds the waiting time over any of them that lengthens the wait by a quarter or more in some method. An untested one may still be the slowest. A rate is along that one way, and counts no time in any minimum but the start. A hop's end may fall further. A single hop may be undone, so these aren't the activation energies of diffusion. Climbing-image nudged elastic bands (NEBs) ran towards the likeliest neighbouring minima. A saddle was sought at each hump, and any that converged was relaxed down both sides, until saddles, or NEBs with no hump, joined the two ends, or a few rounds had run. The lowest hops found are given, with each sort of end in turn. Rates are from harmonic transition-state theory with quantum modes and no thermal expansion, times Skodje and Truhlar's tunnelling factor for a parabolic barrier. A prefactor is one saddle's rate divided by exp(−barrier/kT), so it includes the zero-point energy, which the barrier leaves out. Every method's rate has r²SCAN's prefactor, in which any other mode within 15 cm⁻¹ of zero counts as 15. The modes are the whole cell's, at the lower cutoff. Structures and charges are r²SCAN's. A way that was still unjoined after a few rounds of NEBs was dropped, unless those put it under every joined hop, in which case more were run. In, Ga and Zn count as bonded to O, F or N within 2.65, 2.35 and 2.5 Å, and to Cl within 0.35 more. Two anions are bonded within 2.1 Å, or 2.3 with Cl. A metal's count of O leaves out an added O₂. Its bond to O is broken or made if it passes that length by 0.15 Å on both sides.", "film's_making": "The film is modelled by 8 cubic, periodic and stoichiometric cells of 168 atoms, with no surface and no hydrogen of their own. A learned potential cooled each from a melt, at 10 K/ps from 1,900 to 700 K, at no pressure. r²SCAN relaxed the cells to zero pressure, though a cube keeps a shear stress of about 1 GPa, and aged them: it put a vacancy (neutral, and +2) or a proton at each O, or a hydride beside each metal atom, relaxed, undid that and relaxed again, and kept any form that was over 0.04 eV lower with no O–O or metal–metal bond. A wider search can still find lower ones. A sputtered or ALD film isn't made so, and its structure may differ.", "known_errors": "At 14 sites of seven such defects in two compositions, r²SCAN's search was repeated with about twice the starts and paths. Two, of F and Cl in an O's place, found lower starts and hadn't ended. Of the others' 14 lowest barriers, eight stayed within 0.05 eV, and six fell, by 3 to 23%, so a lower hop is often missed. Converged again in cells four times as large, in r²SCAN at the lower cutoff, 13 barriers moved by 0.06 eV (root mean square; 4% of their mean), and one of them by about 20%. Another, which moves 26 atoms, didn't converge there. At the same structures, 94 r²SCAN barriers, none of them O₂'s, differed in VASP by 0.05 eV (root mean square; 4% of their mean), and the oxide ion's by 9%. Against the RPA at the same structures, 131 barriers of F, Cl, N₂ and the oxide ion differed by 8% in r²SCAN, 4% in HSE06, 5% in DD-PBE0 and 14% in HISS (root mean squares, over their mean of 1.3 eV). These defects' prefactors weren't tested, and nor was the harmonic approximation.", "lab_check": "We know of no measured barrier or rate that is surely this defect's, so these values are unchecked.", "cell": {"atoms": "In28 Ga28 Zn14 O98", "side_Å": 13.03, "film's_density_g/cm³": 5.88}, "site": "cell 6, site 84 (InGa2), an O that was chosen at random, apart from its cell's others", "charges": [{"charge": "+1", "start": {"it_is": "a fluoride ion", "its_anions": [{"atom": "F", "its_metals_(and_how_many_O_each_has)": "Ga at 1.90 Å (3 O), Ga at 1.98 Å (4 O), In at 2.52 Å (4 O)", "Bader_charge_e": -0.8}]}, "search": "18 relaxations at neighbouring places, 11 NEBs and 10 saddles, some of which may be the same", "hops": [{"hop": "F moves to another place", "its_move_Å": 3.56, "its_metals": {"kept": "In", "lost": "Ga2", "gained": "In2"}, "from_its_site_at_the_start_and_the_end_Å": [0.2, 3.3], "an_O_ends_within_1_Å_of_where_it_was": true, "saddles_on_the_way": 1, "film's_change": {"furthest_move": "F by 3.56 Å", "move_over_0.5_Å": "1 F and 7 O", "bonds_broken": "6 In–O", "bonds_made": "2 In–O and 1 Ga–O"}, "saddle": {"its_unstable_mode_moves_most": "F", "its_anions": [{"atom": "F", "its_metals_(and_how_many_O_each_has)": "Ga at 2.09 Å (4 O), In at 2.17 Å (4 O), Ga at 2.20 Å (4 O)", "Bader_charge_e": -0.81}], "atoms_within_3.5_Å_of_the_moving_F_xyz": "F 0.00 0.00 0.00; Ga -1.78 -1.05 0.32; In 1.45 -1.61 -0.13; Ga 1.20 1.67 -0.77; O -0.50 -2.37 0.18; O -2.03 0.63 1.25; O 1.89 0.15 -1.60; O 1.90 1.51 0.92; O -0.41 2.59 -0.36; O -2.41 -0.46 -1.37; In 0.12 1.99 1.98; In -2.29 1.67 -0.72; O 2.19 -1.94 1.73; Ga 1.31 -0.96 -3.03", "imaginary_wavenumber_cm⁻¹": 80}, "end": {"it_is": "a fluoride ion", "its_anions": [{"atom": "F", "its_metals_(and_how_many_O_each_has)": "In at 2.21 Å (4 O), In at 2.33 Å (5 O), In at 2.33 Å (5 O)", "Bader_charge_e": -0.8}]}, "end_over_the_start_eV": {"r²SCAN": 0.4, "HSE06": 0.39, "DD-PBE0": 0.4, "HISS": 0.35, "HSE06, relaxed": 0.36}, "barrier_eV": {"r²SCAN": 1.27, "HSE06": 1.37, "DD-PBE0": 1.39, "HISS": 1.5, "HSE06, relaxed": 1.35}, "barrier's_range_across_methods": {"eV": 0.23, "percent_of_their_mean": 16}, "zero-point_change_eV": 0.0, "rates": {"100 °C": {"prefactor_THz": 3.9, "log10_of_the_rate_per_second": {"r²SCAN": -4.6, "HSE06": -5.9, "DD-PBE0": -6.2, "HISS": -7.7, "HSE06, relaxed": -5.7}, "range_in_decades": 3.0}, "250 °C": {"prefactor_THz": 4.0, "log10_of_the_rate_per_second": {"r²SCAN": 0.3, "HSE06": -0.6, "DD-PBE0": -0.8, "HISS": -1.8, "HSE06, relaxed": -0.4}, "range_in_decades": 2.2}, "400 °C": {"prefactor_THz": 4.1, "log10_of_the_rate_per_second": {"r²SCAN": 3.1, "HSE06": 2.4, "DD-PBE0": 2.2, "HISS": 1.4, "HSE06, relaxed": 2.5}, "range_in_decades": 1.7}}}], "barriers_of_the_other_hops_that_were_found,_in_r²SCAN_at_the_lower_cutoff_eV": [2.8, 2.95, 3.37], "notes": ["r²SCAN's search also met a minimum 0.55 eV under the start, with the defect 3.1 Å away and 4 of the atoms moved by over 0.5 Å."]}], "note_on_the_runs": "A run of rough relaxations has up to four, with the time of all and the steps of the longest.", "run_times": ["rough r²SCAN relaxations of a search, in our DFT code, 5 runs (168 atoms): 734 to 2,457 s each on 4 vCPUs (AMD EPYC, Intel Xeon).", "rough r²SCAN bands, with their saddles and descents, in our DFT code, 11 runs (168 atoms): 477 to 5,327 s each on 4 vCPUs (AMD EPYC, Intel Xeon).", "r²SCAN saddle search and single point, in our DFT code (168 atoms): 308 s on 8 vCPUs (AMD EPYC).", "single points in HSE06, DD-PBE0, HISS, with the search for lower states, in our DFT code, 2 runs (168 atoms): 44 to 55 s each on one H100.", "HSE06 saddle search and single point, in our DFT code (168 atoms): 39 s on one H100.", "r²SCAN relaxation and single point, in our DFT code (168 atoms): 242 s on 8 vCPUs (AMD EPYC).", "HSE06 relaxation and single point, in our DFT code (168 atoms): 33 s on one H100.", "the whole cell's rough r²SCAN force constants, by finite differences, in our DFT code, 2 runs (168 atoms): 227 s each on one H100."]}